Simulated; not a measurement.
{"formula": "Ba2(BO3)Cl", "space_group": "P-3m1", "property": "orbital make-up of the electronic states", "method": {"name": "r²SCAN, with Löwdin's projections of the states", "program": "our DFT code", "known_error": "In our tests on 61 crystals, our DFT code and VASP agreed within 0.05 eV on a centre and 1 point on a share nine times in ten, but another choice of orbitals often changes a share by 10 to 60% of itself, and typically moves a centre by 0.1 eV, or by 0.3 for an early metal's d and 0.7 for a metal's p."}, "notes": ["Our DFT code projects the states on free atoms' orbitals, made orthogonal by Löwdin's method, and our own script averages over energy, so counts and shares are approximate.", "A shell's centre is the mean energy of the middle 80% of its filled states, over all its element's atoms, and its marks are the means around their 10% and 90% points. Its count includes its share of the bonds, so a formally empty shell has one too.", "What a shell has below the lowest energy that is counted, as in the 2s bands of N, O and F, is left out, so its count can be short.", "Energies are from the valence-band top, and states are counted down to −12 eV, or −17 for Ba 5p. A shell may have gaps between its marks, so its centre is a mean and needn't be a level. Weight in a distant band can pull a mark far out, and the centre too.", "The shares of the highest filled and the lowest empty state are means over any states that are degenerate with them. Those within 0.3 eV can differ, since a flatter band nearby can outweigh that state.", "The empty d shell of Ba is projected on for the shares, and not for the counts.", "The d shell of Ba is wide enough to take in part of the neighbours' states, so its weight in the filled states can be too high.", "These states are calculated without spin–orbit coupling, which would split Ba 5p.", "The remaining notes are on the crystal's structure and ground state.", "The gap in r²SCAN is typically 20 to 30% too narrow, by our tests."], "caution": "Some of these results are doubtful; see the notes after them.", "values": {"filled_shells": {"Ba 5p": {"electrons_per_atom": 5.9, "centre_eV": -11.15, "lower_mark_eV": -11.5, "upper_mark_eV": -9.9}, "B 2p": {"electrons_per_atom": 1.1, "centre_eV": -3.91, "lower_mark_eV": -4.9, "upper_mark_eV": -2.8}, "O 2p": {"electrons_per_atom": 5.2, "centre_eV": -2.29, "lower_mark_eV": -4.9, "upper_mark_eV": -0.7}, "Cl 3p": {"electrons_per_atom": 5.8, "centre_eV": -2.81, "lower_mark_eV": -3.2, "upper_mark_eV": -2.5}}, "shares_within_0.3_eV_of_the_valence_band_top_percent": {"O 2p": 96, "Ba 5d": 2, "the rest": 2}, "shares_within_0.3_eV_of_the_conduction_band_bottom_percent": {"Ba 5d": 32, "O 2p": 3, "Cl 3p": 1, "B 2p": 1, "the rest": 63}, "shares_of_the_highest_filled_state_percent": {"O 2p": 99, "the rest": 1}, "shares_of_the_lowest_empty_state_percent": {"Ba 5d": 8, "O 2p": 2, "the rest": 90}}, "structure": {"cell": {"a": 5.496, "c": 10.723}, "sites": [["Ba", "2d", "1/3", "2/3", 0.0764], ["Ba", "2d", "1/3", "2/3", 0.6907], ["B", "2c", 0, 0, 0.1374], ["O", "6i", 0.1455, 0.8545, 0.8629], ["Cl", "2d", "1/3", "2/3", 0.3854]], "relaxed_in": "r²SCAN", "starting_structure": "a guess, made by putting other elements into another crystal's structure, and relaxing or resizing it with learned potentials"}, "ground_state": {"method": "r²SCAN", "program": "our DFT code", "energy_above_hull_meV_per_atom": 0, "magnetic_order": "none"}, "notes_on_the_results": {"notes": ["The highest energy at which Ba 5p holds most of the states is −10.28 eV, and the next band begins 4.80 eV above that.", "The rest of the states lies in shells that aren't named, such as most elements' outer s, or in no orbital, as between the atoms. At the conduction-band bottom it is so large that the named shells are a poor description. Most metals' empty p shells aren't projected on, so their neighbours' counts and shares take in part of that weight."]}, "run_times": {"this_property": ["Our DFT code, r²SCAN single point with density of states, 2 runs (14 atoms, 108 k-points, 864-point k-mesh for the density of states): 11 to 23 s each on 16 vCPUs.", "Of these, the runs added for the analysis of the shells (methods run: r²SCAN) used 6.1 vCPU-minutes.", "Of these, the runs added for the analysis of the band edges (methods run: r²SCAN) used 2.9 vCPU-minutes.", "A calculation may also rest on runs that weren't added for it."]}}